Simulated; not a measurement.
{"formula": "KLaZrO4", "space_group": "P-42_1m", "property": "effective masses", "method": {"name": "r²SCAN without spin–orbit coupling or phonons, as the bare bands' conductivity masses, averaged over each edge's carriers at 300 K", "program": "The DFT code and BoltzTraP2 26.3.1", "known_error": "We have no test on bands as narrow as its holes', whose masses depend strongly on the functional, and whose real carriers often hop as small polarons, while in our tests the electrons' masses of 12 semiconductors were 8% off HSE06's."}, "notes": ["A carrier's mass is the harmonic mean over directions.", "The distance to the next band is the least at one k-point, among the states within 0.1 eV of the edge.", "Values are capped at 50 mₑ. A heavier mass is only rough, and the interpolation's noise can make it far too light.", "Coordinates of k are in the reciprocal axes of the conventional cell.", "The remaining notes are on the crystal's structure and ground state.", "The gap in r²SCAN is typically 20 to 30% too narrow, by our tests."], "values": {"electron_mass_mₑ": 0.87, "electron_masses_by_direction_mₑ": {"in the ab plane": 0.58, "along c": "over 50"}, "electron_density_of_states_mass_mₑ": 1.5, "effective_density_of_conduction_states_at_300_K_per_cm3": 4.6e+19, "conduction_bottom_at": "Z", "distance_to_the_next_conduction_band_eV": 0.08, "hole_mass_mₑ": 15, "hole_masses_by_direction_mₑ": {"in the ab plane": 9.8, "along c": "over 50"}, "hole_density_of_states_mass_mₑ": 16, "effective_density_of_valence_states_at_300_K_per_cm3": 1.6e+21, "valence_top_at": "near k = (0.14, 0.14, 0.11)", "distance_to_the_next_valence_band_eV": 0.0}, "structure": {"cell": {"a": 5.732, "c": 13.688}, "sites": [["K", "4e", 0.2388, 0.7388, 0.0858], ["La", "4e", 0.2305, 0.7305, 0.3994], ["Zr", "4e", 0.2443, 0.7443, 0.7522], ["O", "2c", 0, 0.5, 0.264], ["O", "2c", 0, 0.5, 0.6992], ["O", "4d", 0, 0, 0.2858], ["O", "4e", 0.2279, 0.7279, 0.8908], ["O", "4e", 0.3021, 0.8021, 0.5632]], "relaxed_in": "r²SCAN", "starting_structure": "a guess, made by putting other elements into another crystal's structure, and relaxing or resizing it with learned potentials"}, "ground_state": {"method": "r²SCAN", "program": "dft", "energy_above_hull_meV_per_atom": 3, "magnetic_order": "none"}, "notes_on_the_results": {"notes": ["Electrons, whose edge lies at Z: 0.58 mₑ in the ab plane and 6100 along c, with a harmonic mean of 0.87. Their density-of-states mass, with all bands and valleys, is 1.50 mₑ. At the edge's own wavevector, the next band lies 0.08 eV higher. Among the states within 0.1 eV of the edge, that vertical distance is no smaller.", "Holes, whose edge lies at a point near k = (0.14, 0.14, 0.11): 9.78 mₑ in the ab plane and 500 along c, with a harmonic mean of 14.5. Their density-of-states mass, with all bands and valleys, is 15.7 mₑ. At the edge's own wavevector, the next band lies 0.12 eV lower. Among the states within 0.1 eV of the edge, that vertical distance falls to zero."]}, "run_times": {"this_property": ["r²SCAN single point with band energies, 5 runs (28 atoms, 32 k-points): from 16 s (bands at 20 k-points) to 1.9 min (bands at 320 k-points) on 16 vCPUs (Intel Xeon), summing to 4.9 min.", "r²SCAN single point with band energies (28 atoms, 32 k-points, bands at 1 k-point): 23 s on 4 vCPUs (Intel Xeon).", "BoltzTraP2, band interpolation and Boltzmann transport (28 atoms, 16 bands, 164 irreducible k-points): 6 s on 4 vCPUs (AMD EPYC).", "Together these used 80 vCPU-minutes."]}}